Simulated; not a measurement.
{"series": "Local modes of Mg_In–Si_In(0) across hosts", "what_changes": "the host", "about": "These values are gathered from the members' own records, and the series may have further members that aren't given here. A pair of members is compared in the methods that have both. The methods disagree on it if two put it in opposite orders, each by more than any stated margin, and it's otherwise too close to tell if one is within that margin. Signs are counted likewise. A percentage is null where the mean size is within the margin. Agreement between methods doesn't show that they're right.", "quantities": [{"quantity": "the harmonic wavenumber of the highest local vibrational mode of the defect's light atoms and their neighbours, in cm⁻¹", "methods_and_checks": ["Plane-wave PAW DFT in VASP, by finite displacements, in cells of 64 to 224 sites. Each method relaxes the defect itself, on one fixed lattice. A mode counts as local only outside the host's phonon bands, so a defect with none may still vibrate faster than one whose mode lies in a gap between them. Another method's value is for the mode that is highest in r²SCAN, though it may not be that method's own highest. It's r²SCAN's value times their ratio, which may be from a smaller cell or fewer k-points. A small v is a vacancy. For modes of heavier atoms, r²SCAN passed a check against 45 measured lines in semiconductors, with none in an oxide. It found no mode for one. Its harmonic values of the rest were 2.0% off on average and 9% at worst, and its changes between defects in one host were 8% off, with the right sign in 269 of the 270 that were over 3%. HSE06 was about 2% off, and PBEsol and RPBE 3 to 4% too low."], "members": [{"member": "bixbyite In₂O₃", "note": "In r²SCAN it lies 27% above the host's phonon bands. The light atom with the largest share is Si (47%), which is nearest to O at 1.67 Å and O at 1.69 Å. Its form may be metastable in r²SCAN.", "r²SCAN": 798.0, "HSE06": 813.0, "PBEsol": 753.0, "RPBE": 751.0}, {"member": "zinc-blende InP", "note": "In r²SCAN it lies 25% above the host's phonon bands. The light atom with the largest share is Si (60%), which is nearest to P at 2.28 Å and P at 2.31 Å.", "r²SCAN": 427.0, "HSE06": 436.0, "PBEsol": 419.0, "RPBE": 430.0}], "agreement": {"margin": 10.0, "all methods": {"on_each_member's_sign": {"agree": 2, "disagree": 0}, "on_each_pair's_order": {"agree": 1, "disagree": 0}}, "HSE06 against r²SCAN": {"on_each_member's_sign": {"agree": 2, "disagree": 0}, "on_each_pair's_order": {"agree": 1, "disagree": 0}, "mean_difference": 12.0, "mean_absolute_difference_as_percent_of_the_mean_size": 2.0, "mean_absolute_difference_in_changes_between_members_as_percent_of_their_mean_size": 1.6}, "PBEsol against r²SCAN": {"on_each_member's_sign": {"agree": 2, "disagree": 0}, "on_each_pair's_order": {"agree": 1, "disagree": 0}, "mean_difference": -26.5, "mean_absolute_difference_as_percent_of_the_mean_size": 4.3, "mean_absolute_difference_in_changes_between_members_as_percent_of_their_mean_size": 10.0}, "RPBE against r²SCAN": {"on_each_member's_sign": {"agree": 2, "disagree": 0}, "on_each_pair's_order": {"agree": 1, "disagree": 0}, "mean_difference": -22.0, "mean_absolute_difference_as_percent_of_the_mean_size": 4.1, "mean_absolute_difference_in_changes_between_members_as_percent_of_their_mean_size": 13.5}}}]}